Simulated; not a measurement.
{"material": "amorphous Si₇₁Sc₁₆Mg₁₃ oxide", "family": "silicate, aluminate and oxynitride glasses", "design": {"Al": 0, "Mg": 13, "Sr": 0, "La": 0, "Y": 0, "Sc": 16, "Ta": 0, "Ti": 0, "nitrogen": 0}, "nominal_atomic_percent": {"Si": 25.45, "Sc": 5.74, "Mg": 4.66, "O": 64.16}, "method": "One small cell of this glass, which a learned potential quenched from the melt. r²SCAN in the DFT code relaxed the atoms without spin, in a cell whose volume the potential had set, and HSE06 was run on the result. A gap lies between a cell's highest filled and lowest empty levels at Γ, so tail and defect states count. The formation energy is from the elements' crystals and O₂ and N₂ molecules, with no correction. The quench is many orders of magnitude faster than any real melt's, and the glass has no hydrogen or pores, so a deposited film may be denser or lighter. This composition may crystallise or unmix when it is really melted.", "check_against_measurements": "None of these values has been checked against measurements.", "atoms_in_the_cell": {"Mg": 4, "O": 50, "Sc": 4, "Si": 20}, "shows_crystalline_order": false, "formation_energy_ev_per_atom": -3.003, "r2scan_gap_ev": 4.295, "hse06_gap_ev": 5.512, "relaxation": {"converged": true, "steps": 8, "energy_change_ev": -0.145, "largest_force_left_ev_per_angstrom": 0.053}, "structure_from_the_learned_potential": {"cubic_cell_side_angstrom": 10.331, "positions_angstrom": {"Mg": [[7.069, 6.314, 4.528], [1.655, 10.217, 10.016], [8.673, 6.993, 0.06], [9.588, 4.845, 2.291]], "O": [[3.332, 0.774, 9.786], [5.548, 5.163, 0.313], [0.405, 2.896, 5.531], [7.35, 7.254, 8.93], [6.45, 1.594, 3.134], [2.01, 8.005, 0.387], [5.63, 1.715, 0.643], [8.888, 6.066, 3.796], [5.906, 0.302, 5.447], [4.592, 4.662, 5.389], [9.797, 8.347, 0.809], [2.555, 3.474, 7.008], [10.046, 3.632, 0.471], [3.524, 9.832, 4.004], [5.077, 6.547, 8.105], [8.343, 0.694, 4.72], [3.422, 5.564, 1.746], [4.618, 8.261, 2.3], [6.669, 2.785, 5.4], [10.32, 5.84, 9.399], [10.128, 2.888, 2.822], [3.417, 1.145, 2.013], [8.295, 4.243, 8.887], [3.109, 7.195, 4.391], [5.952, 5.463, 3.047], [1.541, 9.448, 2.389], [8.268, 1.735, 1.257], [7.669, 8.62, 5.677], [9.569, 8.713, 3.993], [7.02, 5.305, 6.204], [5.742, 8.973, 7.461], [6.8, 7.318, 1.373], [0.67, 6.925, 2.59], [0.499, 1.083, 0.735], [1.372, 1.089, 7.207], [5.477, 3.861, 7.626], [8.056, 5.262, 1.203], [1.613, 1.294, 3.889], [0.272, 3.326, 8.198], [2.03, 3.993, 3.73], [9.866, 9.748, 6.456], [1.998, 9.035, 5.966], [2.451, 6.652, 7.039], [5.411, 8.103, 4.846], [3.633, 3.28, 0.434], [0.634, 6.871, 5.223], [5.25, 8.528, 10.01], [6.682, 9.862, 1.542], [1.211, 9.052, 8.427], [3.058, 5.451, 9.428]], "Sc": [[6.779, 5.271, 8.375], [3.647, 5.113, 3.614], [1.649, 7.014, 9.046], [3.675, 4.991, 7.465]], "Si": [[9.841, 4.263, 9.27], [6.544, 5.684, 1.556], [5.845, 7.854, 8.644], [6.851, 1.374, 4.665], [4.152, 8.384, 3.825], [5.786, 8.569, 1.204], [3.868, 4.867, 0.39], [8.912, 9.579, 5.193], [6.137, 9.123, 5.923], [2.057, 7.439, 5.702], [1.008, 2.793, 4.013], [2.49, 0.281, 3.004], [1.047, 9.851, 7.035], [6.789, 1.161, 1.604], [5.955, 4.069, 6.064], [3.975, 1.697, 0.556], [10.052, 7.154, 3.922], [9.849, 2.176, 1.268], [1.167, 2.703, 6.99], [0.879, 8.207, 1.523]]}}, "structure_relaxed_by_dft": {"cubic_cell_side_angstrom": 10.331, "positions_angstrom": {"Mg": [[7.082, 6.302, 4.479], [1.629, 10.283, 9.983], [8.649, 7.043, 0.086], [9.558, 4.822, 2.283]], "O": [[3.361, 0.7, 9.817], [5.516, 5.182, 0.335], [0.364, 2.81, 5.592], [7.342, 7.238, 8.923], [6.433, 1.578, 3.123], [2.039, 7.926, 0.391], [5.629, 1.75, 0.635], [8.917, 6.091, 3.788], [5.938, 0.322, 5.457], [4.587, 4.606, 5.322], [9.826, 8.361, 0.826], [2.525, 3.498, 6.993], [10.011, 3.638, 0.531], [3.529, 9.875, 3.993], [5.108, 6.527, 8.042], [8.364, 0.694, 4.677], [3.353, 5.438, 1.77], [4.588, 8.253, 2.291], [6.721, 2.798, 5.359], [0.027, 5.829, 9.457], [10.064, 2.868, 2.874], [3.418, 1.227, 2.029], [8.321, 4.284, 8.885], [3.115, 7.229, 4.404], [5.945, 5.505, 3.04], [1.591, 9.464, 2.328], [8.264, 1.696, 1.256], [7.694, 8.64, 5.662], [9.615, 8.724, 3.996], [7.017, 5.292, 6.132], [5.775, 8.972, 7.463], [6.801, 7.348, 1.352], [0.721, 6.945, 2.614], [0.527, 1.117, 0.769], [1.399, 1.081, 7.319], [5.496, 3.865, 7.57], [8.045, 5.307, 1.209], [1.561, 1.271, 3.884], [0.298, 3.294, 8.28], [1.933, 3.985, 3.801], [9.891, 9.801, 6.442], [2.007, 9.047, 6.003], [2.475, 6.637, 7.042], [5.42, 8.145, 4.842], [3.613, 3.254, 0.311], [0.65, 6.87, 5.245], [5.211, 8.493, 9.988], [6.622, 9.87, 1.518], [1.158, 9.038, 8.457], [3.081, 5.456, 9.419]], "Sc": [[6.83, 5.283, 8.262], [3.541, 5.099, 3.64], [1.667, 6.978, 9.068], [3.694, 4.958, 7.464]], "Si": [[9.849, 4.262, 9.318], [6.526, 5.713, 1.545], [5.84, 7.83, 8.632], [6.874, 1.373, 4.646], [4.154, 8.422, 3.83], [5.751, 8.564, 1.18], [3.859, 4.84, 0.386], [8.944, 9.596, 5.181], [6.165, 9.139, 5.93], [2.07, 7.458, 5.732], [0.939, 2.754, 4.067], [2.492, 0.319, 2.976], [1.054, 9.854, 7.073], [6.771, 1.161, 1.589], [5.951, 4.056, 6.01], [3.979, 1.687, 0.534], [10.095, 7.166, 3.924], [9.836, 2.164, 1.298], [1.161, 2.69, 7.041], [0.915, 8.196, 1.514]]}}, "run_times": ["a learned potential's quench at 7 K/ps in LAMMPS, 4 melts to a run, 4 runs (399 to 402 atoms): 3,317 to 3,992 s each on 4 vCPUs (AMD EPYC, Intel Xeon).", "a learned potential's quench of 6 small cells in LAMMPS (78 atoms): 178 s on 4 vCPUs (AMD EPYC).", "r²SCAN relaxation, 6 runs (78 to 81 atoms): 31 to 100 s each on 16 vCPUs (Intel Xeon).", "r²SCAN single point, 6 runs (78 to 81 atoms): 7 to 12 s each on 16 vCPUs (Intel Xeon).", "HSE06 single point, 6 runs (78 to 81 atoms): 16 to 39 s each on 16 vCPUs (Intel Xeon)."]}